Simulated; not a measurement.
{"what": "One Ar atom of 50 eV hits bare Si₀.₅Ge₀.₅(100), with buckled dimers (p(2×2)), at 55° from the normal, as an ion from a plasma would", "aimed_at": "point 2 of an evenly scattered sequence, travelling at 36° from the x axis", "series": "Other records change one of the energy, the projectile, the angle, the aim and the surface.", "method": "Born–Oppenheimer dynamics on r²SCAN forces from plane-wave PAW DFT in VASP, at a cutoff of 400 eV, with the PAW files Si_GW, Ge_d, H_GW and Ar_GW, the Γ point, Gaussian smearing of 0.08 eV and no dipole correction. Our script moved the atoms by velocity Verlet, with a varying time step. The slab was relaxed in r²SCAN, to forces of 0.04 eV/Å, and starts at rest, with no thermal or zero-point motion. The Ar arrives as a neutral atom with 50 eV far from the surface, and stands for an ion that has been neutralised on its way in. The atoms at the slab's back are on weak springs, with friction and a mass of at least 16 daltons, so that they take up the shock as a deep solid would. Atoms over 6.3 Å to the side of the first contact have a weaker friction, which takes up what would have spread sideways, unless the projectile has touched them or they're off their sites. Spin-polarised states are tried as atoms come loose. They're also tried every 70 steps while a bond is broken. If a trial's state is lower, and the atom or group that gains the moment is loose, that gets the difference back as motion, having been pulled back by too high a state. Otherwise the difference is lost. Whatever comes clear of the slab is taken out of the cell, and its energy is corrected for the rest of its way by calculating it and the slab apart. The run ends 60 fs after the last atom had 1 eV or was on its way out, or at a limit of time or steps. It goes on for up to 510 fs after the hardest collision while a halogen, or a projectile heavier than He, is driven in and most of the energy is potential, since it may then rebound. If a bond has changed, an atom other than H is over 2 Å from its place, or the slab has gained or lost an atom, it's then relaxed with its back held, which is a sudden quench.", "surface": "The slab was cut from the bulk crystal, with 7 atomic layers and an H-capped back. The lowest 2 layers and their H are held. The alloy is one random arrangement, with each layer half Ge and every dimer Si–Ge, whereas Ge gathers at a real face. For this impact it was repeated sideways, to 2 times the area. The cell is Ge₅₆Si₅₆H₃₂, over 245 Å², and 9.5 Å thick. Here only 64 atoms count as its back, and the rest are free.", "known_errors": "This is one trajectory, and no yield or mean. The first collision changes smoothly with the aim and the energy, but what leaves and what damage stays can change wholly with a shift of a few tenths of an Å, as a real surface's vibrations would bring. The surface is undamaged, where one under a plasma is soon disordered. The electrons stay in their ground state, so an ion's neutralisation energy and any heating of the electrons are left out. Along the part of its path that lies no more than 1 Å outside the slab, Lindhard and Scharff's formula puts the projectile's loss to them at 4.8 eV (10% of its energy), which is only a rough guide for so slow an atom. The usual cells' sizes and frictions were tested with the learned potential NEP89 and a ZBL repulsion, on 780 impacts of Ar at 25 to 75 eV on 13 surfaces, against cells of about 800 to 1,500 atoms, which for the amorphous ones were wider but no deeper. The projectile's fate was the same in 97%, and the energy that it kept differed by a mean 0.4% of the impact's. Where either cell lost an atom off its top, both lost as many in about 70%. The counts of broken bonds differed by 28% of their mean. This sort of impact hasn't been checked against measurements.", "depths": "Depths count down from the host's top, which is the highest atom of its own elements in the slab at rest, outside any loose molecule, and are negative above that. Bonds are judged by distance.", "first_atoms_near_the_line_of_flight_in_r²SCAN": [{"atom": "Si", "depth_Å": 2.97, "off_the_line_by_Å": 0.66, "bonded_to": "1 Ge and 3 Si", "its_shortest_bond_Å": 2.36, "Bader_charge_e": 0.11}, {"atom": "Si", "depth_Å": 1.75, "off_the_line_by_Å": 1.91, "bonded_to": "1 Ge and 3 Si", "its_shortest_bond_Å": 2.33, "Bader_charge_e": 0.13}, {"atom": "Si", "depth_Å": 4.41, "off_the_line_by_Å": 0.92, "bonded_to": "1 Ge and 3 Si", "its_shortest_bond_Å": 2.38, "Bader_charge_e": 0.07}, {"atom": "Ge", "depth_Å": 2.92, "off_the_line_by_Å": 1.79, "bonded_to": "3 Ge and 1 Si", "its_shortest_bond_Å": 2.44, "Bader_charge_e": -0.06}], "outcome_in_r²SCAN": "The Ar is reflected, and keeps 4.01 eV (8.0% of its energy). Nothing else leaves within 608 fs. Once relaxed, atoms of the slab that have moved by over 1 Å: 4 Ge and 4 Si (the deepest began 2.9 Å beneath the host's top). The furthest move is 5.66 Å. Bonds between its remaining atoms that are broken: 6 Si–Si, 4 Ge–Ge and 2 Ge–Si. New ones: 6 Si–Si, 6 Ge–Si and 3 Ge–Ge (2.29 to 2.87 Å).", "the_trajectory_in_r²SCAN": {"fs": 608, "steps": 259, "the_projectile's_greatest_depth_Å": 1.84, "its_closest_approaches_Å": {"Ge": 1.68, "Si": 1.55}, "falls_to_a_lower_electronic_state": ["0.13 eV at 66 fs", "0.04 eV at 257 fs"], "what_came_clear": [{"what": "Ar", "through": "the top", "clear_after_fs": 185, "kinetic_energy_far_away_eV": 4.01, "degrees_from_the_normal": 21, "turned_by_degrees": 143, "cost_of_the_rest_of_its_way_when_taken_out_eV": 0.04}], "greatest_kinetic_energy_of_one_of_the_slab's_atoms_eV": {"Si": {"in_the_trajectory": 10.65, "from_a_head-on_collision_of_two_free_atoms": 48.48}, "Ge": {"in_the_trajectory": 7.6, "from_a_head-on_collision_of_two_free_atoms": 45.79}}, "where_the_energy_is_at_the_end_eV": {"the_motion_of_all_that_left": 4.01, "the_motion_of_all_that_stayed": 8.31, "potential_energy": 16.75, "taken_up_by_friction": 20.97, "lost_in_changes_of_electronic_state": 0.17, "lost_by_the_total's_error": -0.2}, "some_steps": {"columns": ["fs", "the projectile's depth, Å", "its kinetic energy, eV", "its nearest atom, Å", "the slab's kinetic energy, eV", "the potential energy, eV"], "rows": [[0.8, -2.14, 50.04, "Si 3.81", 0.0, -0.04], [5.0, -1.77, 50.03, "Si 3.55", 0.0, -0.02], [9.2, -1.39, 49.97, "Si 3.40", 0.0, 0.05], [13.4, -1.02, 49.77, "Ge 3.02", 0.0, 0.24], [17.6, -0.65, 49.32, "Ge 2.65", 0.0, 0.7], [21.8, -0.29, 48.5, "Ge 2.42", 0.01, 1.53], [26.1, 0.07, 47.79, "Ge 2.38", 0.05, 2.24], [30.3, 0.41, 47.83, "Ge 2.52", 0.1, 2.16], [48.3, 1.65, 28.68, "Si 1.55", 4.28, 17.23], [66.1, 1.82, 22.91, "Ge 2.40", 17.24, 9.94], [116.9, 0.78, 3.55, "Ge 2.67", 22.91, 19.86], [176.5, -1.61, 4.04, "Si 3.96", 14.87, 24.06], [218.3, null, null, null, 11.26, 25.92], [596.3, null, null, null, 8.46, 16.97]]}}, "the_hardest_collision": {"about": "The step with the greatest force on the projectile, before anything had left. Its potential energy counts from the slab at rest and the projectile far away, and is a single point in each method on r²SCAN's structures. ", "fs": 48.3, "depth_Å": 1.65, "nearest_atom": "Si", "distance_Å": 1.55, "r²SCAN_force_eV_per_Å": 32.3, "the_projectile's_kinetic_energy_eV": 28.68, "potential_energy_eV": {"r²SCAN": 17.23, "r²SCAN+rVV10": 17.03, "PBEsol": 16.24, "RPBE": 17.79}, "the_methods'_spread": "1.55 eV, which is 3% of the impact's energy"}, "afterwards": {"about": "The slab was relaxed in r²SCAN to forces of 0.06 eV/Å, which can leave a few tenths of an eV of strain. The lasting energy is that of this slab, and of each atom or group that was taken out, relaxed and at rest, over the untouched slab's and the free projectile's. The other methods' are single points on r²SCAN's structures. One k-point couples the damage to its periodic images, so each method's value includes +0.89 eV, by which a shifted 2×2 mesh changes r²SCAN's on the same structures. Each atom's places are those of its periodic image that began nearest the first contact, which needn't be the one that was pushed.", "lasting_energy_eV (negative is downhill)": {"r²SCAN": 8.15, "r²SCAN+rVV10": 8.27, "PBEsol": 7.28, "RPBE": 7.02}, "methods_on_its_sign": "they agree", "starting_places_with_no_like_atom_within_1_Å": "4 Ge and 4 Si", "the_furthest_moves_of_over_1_Å": ["Ge from 7.74 3.03 -0.01 to 12.34 0.02 1.36", "Ge from 8.66 4.87 -1.45 to 13.19 1.92 -0.09", "Si from 6.11 2.18 -1.75 to 10.70 3.32 -0.44", "Si from -0.26 -5.38 -0.95 to 1.96 -6.81 0.21", "Ge from 1.54 -6.78 0.00 to 4.08 -5.87 0.86", "Ge from -3.69 -4.67 -2.92 to -5.30 -5.86 -2.08", "Si from 5.28 0.14 -0.97 to 7.00 0.16 -1.32", "Si from 9.56 1.67 -0.94 to 10.54 0.82 -0.23"]}, "starting_structure": {"about": "36 atoms at and beneath the first contact, relaxed in r²SCAN. All places are in Cartesian Å, with x and y from the aim, and z from the host's top. The line of flight crosses x = y = 0 at z = 1.96.", "cell": [[11.067, 11.067, 0.0], [-11.067, 11.067, 0.0], [0.0, 0.0, 23.5]], "r²SCAN_gap_on_these_k-points_eV": 0.59, "atoms": ["Ge 1.54 4.29 0.00", "Ge -3.33 3.03 -0.01", "Ge -3.96 -1.21 -0.06", "Ge 2.20 -2.38 -0.07", "Si 4.00 -3.79 -0.92", "Si -1.51 1.67 -0.94", "Si -0.26 5.69 -0.95", "Si 5.28 0.14 -0.97", "Ge -2.41 4.87 -1.45", "Ge 0.65 2.44 -1.46", "Si 3.19 -0.68 -1.54", "Ge 3.24 5.17 -1.72", "Si 0.58 -3.34 -1.74", "Si 6.11 2.18 -1.75", "Si -2.31 -0.36 -1.75", "Ge 1.94 0.88 -2.89", "Si -0.87 -1.86 -2.92", "Si 4.69 3.67 -2.97", "Ge -0.87 3.67 -3.10", "Ge 4.64 -1.86 -3.13", "Si -3.65 0.89 -3.23", "Si 1.87 6.44 -3.23", "Si 1.87 -4.63 -3.23", "Si 7.42 0.89 -3.23", "Si 3.32 2.29 -4.30", "Ge 0.49 -0.48 -4.38", "Si 0.53 5.03 -4.48", "Si 6.06 -0.49 -4.49", "Ge -2.31 2.32 -4.57", "Ge 3.24 -3.25 -4.58", "Ge 1.93 3.62 -5.75", "Ge 4.66 0.93 -5.78", "Si -0.87 0.90 -5.83", "Si 1.85 -1.84 -5.87", "Ge 0.51 2.29 -7.20", "Ge 3.27 -0.48 -7.20"]}, "run_times": ["r²SCAN relaxation in VASP (144 atoms): 4,425 s on 32 vCPUs (AMD EPYC).", "single points of a free atom or molecule in VASP, in several spin states (r²SCAN) (1 atoms): 32 s on 16 vCPUs (AMD EPYC).", "a leg of a r²SCAN trajectory in VASP, 7 runs (145 atoms): 5,668 to 8,339 s each on 32 vCPUs (AMD EPYC, Intel Xeon).", "single points in VASP (r²SCAN, r²SCAN+rVV10, PBEsol, RPBE), 3 runs (144 to 145 atoms): 549 to 1,728 s each on 32 vCPUs (AMD EPYC, Intel Xeon).", "single points of a free atom or molecule in VASP, in several spin states (r²SCAN, r²SCAN+rVV10, PBEsol, RPBE) (1 atoms): 54 s on 16 vCPUs (AMD EPYC).", "r²SCAN relaxation in VASP, after an impact (144 atoms): 2,131 s on 32 vCPUs (Intel Xeon).", "single point in VASP (r²SCAN), 2 runs (144 atoms): 600 to 846 s each on 32 vCPUs (AMD EPYC).", "r²SCAN single point in VASP, with Bader's charges by critic2 (144 atoms): 305 s on 32 vCPUs (AMD EPYC)."]}